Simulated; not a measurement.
{"formula": "FrMgSb", "space_group": "P4/nmm", "property": "relaxed structure and formation energy", "method": {"name": "r²SCAN+rVV10", "program": "dft", "known_error": "On compounds with a large volume per atom in our tests, it missed measured formation enthalpies by 0.06 eV per atom and volumes by 1.7% on average."}, "notes": ["The values with spin–orbit coupling rest on a further run, with no atom moved. All the others leave it out.", "The hull is built from a list of measured and predicted phases of these elements, in the same method. Most of those were relaxed by a learned potential and then loosely by DFT, which in a few left the potential's cell as it was.", "Our list of phases has no other structure of this formula, so none was compared.", "Nearly all the compounds of Fr from which the hull is built are copies of like elements' compounds, so a missing competing phase is likelier than usual.", "Francium has no stable isotope, so this crystal is radioactive.", "Without spin–orbit coupling, a narrow gap in r²SCAN+rVV10 of a compound of Sb, Te, Hg or Tl can be too wide as well as too narrow.", "With spin–orbit coupling a gap in r²SCAN+rVV10 is usually too narrow, so it needn't be nearer the real one than the gap without."], "values": {"formation_energy_eV_per_atom": -0.714, "energy_above_hull_meV_per_atom": 0, "band_gap_eV": 1.15, "gap_is_direct": false, "least_direct_gap_eV": 1.21, "density_g_per_cm3": 5.55, "volume_Å3_per_atom": 36.79, "magnetic_order": "none", "formation_energy_with_spin_orbit_eV_per_atom": -0.719, "band_gap_with_spin_orbit_eV": 0.93, "least_direct_gap_with_spin_orbit_eV": 0.99, "dimensions_of_bonding": 3, "is_polar": false, "nearest_neighbours_Å": {"Mg–Sb": 2.93, "Fr–Sb": 3.87}, "neighbours": {"Fr": "5 Sb (4 at 3.87 and 1 at 4.25 Å), 4 Mg at 4.11 Å and 4 Fr at 4.31 Å [1 more Sb at 4.88 Å]", "Mg": "4 Sb at 2.93 Å, 4 Mg at 3.48 Å and 4 Fr at 4.11 Å", "Sb": "4 Mg at 2.93 Å and 5 Fr (4 at 3.87 and 1 at 4.25 Å) [1 more Fr at 4.88 Å]"}, "lowest_mixture_of_other_formulas": [{"formula": "FrMg4Sb3", "space_group": "P4/mmm", "share_of_atoms": 0.667, "formation_energy_eV_per_atom": -0.621, "structure_is_by_analogy": true}, {"formula": "Fr3Sb", "space_group": "Fm-3m", "share_of_atoms": 0.333, "formation_energy_eV_per_atom": -0.488, "structure_is_by_analogy": true}], "energy_above_that_mixture_meV_per_atom": -137}, "structure": {"origin_choice": 2, "cell": {"a": 4.92, "c": 9.121}, "sites": [["Fr", "2c", 0.25, 0.25, 0.3605], ["Mg", "2a", 0.75, 0.25, 0], ["Sb", "2c", 0.25, 0.25, 0.8259]], "relaxed_in": "r²SCAN+rVV10", "before_relaxation": {"source": "a guess, made by putting other elements into another crystal's structure, with its cell estimated from like compounds, by learned potentials and a fit to DFT's volumes", "space_group": "P4/nmm", "origin_choice": 2, "cell": {"a": 5.034, "c": 9.015}, "sites": [["Fr", "2c", 0.25, 0.25, 0.357], ["Mg", "2a", 0.75, 0.25, 0], ["Sb", "2c", 0.25, 0.25, 0.8211]]}}, "notes_on_the_results": {"notes": ["DFT reaches this structure both by itself and after a learned potential has taken the relaxation's first steps. No distortion of lower symmetry was looked for, except any that an order of spins or orbitals brings, so the crystal may be unstable against one.", "The formation energy is relative to bcc Fr (a calculated form, as the solid has never been made), hcp Mg and rhombohedral Sb.", "The relaxed crystal is itself among the listed phases, one built by analogy with a form of KMgSb.", "No moments survive from a start with parallel spins.", "The band gap is indirect, from Z to Γ. The least direct gap lies at Γ."]}, "run_times": {"relaxation_and_ground_state": ["The learned potential PET-MAD, first guess at the structure, which DFT may not use (6 atoms): 12 s on 4 vCPUs (AMD EPYC).", "r²SCAN+rVV10 single point, 3 runs (6 atoms): from 8 s (36 k-points) to 49 s (75 k-points, spin-polarised) on 4 vCPUs, summing to 1.8 min.", "r²SCAN+rVV10 relaxation, 3 runs (6 atoms): from 23 s (36 k-points, 4 steps) to 1.9 min (75 k-points, 8 steps) on 4 vCPUs, summing to 3.7 min.", "r²SCAN+rVV10 single point with band energies, 2 runs (6 atoms, 75 k-points): 13 s (bands at 46 k-points) and 24 s (bands at 12 k-points) on 4 vCPUs.", "r²SCAN+rVV10+SOC single point with band energies (6 atoms, 36 k-points, bands at 11 k-points): 94 s on 4 vCPUs (Intel Xeon).", "r²SCAN+rVV10+SOC single point with band energies (6 atoms, 36 k-points, with a search for the band edges over many further k-points): 71 s on 16 vCPUs (Intel Xeon).", "Together these used 50 vCPU-minutes."]}}